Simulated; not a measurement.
{"formula": "Ag3(PO4)2", "space_group": "P2_1/c", "property": "orbital make-up of the electronic states", "method": {"name": "r²SCAN, with Löwdin's projections of the states", "program": "our DFT code", "known_error": "In our tests on 61 crystals, our DFT code and VASP agreed within 0.05 eV on a centre and 1 point on a share nine times in ten, but another choice of orbitals often changes a share by 10 to 60% of itself, and typically moves a centre by 0.1 eV, or by 0.3 for an early metal's d and 0.7 for a metal's p."}, "notes": ["Our DFT code projects the states on free atoms' orbitals, made orthogonal by Löwdin's method, and our own script averages over energy, so counts and shares are approximate.", "A shell's centre is the mean energy of the middle 80% of its filled states, over all its element's atoms, and its marks are the means around their 10% and 90% points. Its count includes its share of the bonds, so a formally empty shell has one too.", "What a shell has below the lowest energy that is counted, as in the 2s bands of N, O and F, is left out, so its count can be short.", "Energies are from the valence-band top, and states are counted down to −12 eV. A shell may have gaps between its marks, so its centre is a mean and needn't be a level. Weight in a distant band can pull a mark far out, and the centre too.", "The shares of the highest filled and the lowest empty state are means over any states that are degenerate with them. Those within 0.3 eV can differ, since a flatter band nearby can outweigh that state.", "The rest of the states lies in shells that aren't named, such as most elements' outer s, or in no orbital, as between the atoms. Most metals' empty p shells aren't projected on, so their neighbours' counts and shares take in part of that weight.", "The remaining notes are on the crystal's structure and ground state.", "r²SCAN can choose the wrong magnetic order, or give one to a crystal that really has none."], "caution": "The crystal's structure or ground state is in some doubt; see the notes after the results.", "values": {"filled_shells": {"Ag 4d": {"electrons_per_atom": 9.4, "centre_eV": -2.79, "lower_mark_eV": -5.2, "upper_mark_eV": -1.0}, "P 3p": {"electrons_per_atom": 1.0, "centre_eV": -5.66, "lower_mark_eV": -6.9, "upper_mark_eV": -2.3}, "O 2p": {"electrons_per_atom": 5.0, "centre_eV": -3.69, "lower_mark_eV": -7.1, "upper_mark_eV": -0.9}}, "shares_within_0.3_eV_of_the_valence_band_top_percent": {"O 2p": 57, "Ag 4d": 38, "P 3p": 1, "the rest": 4}, "shares_within_0.3_eV_of_the_conduction_band_bottom_percent": {"Ag 4d": 50, "O 2p": 44, "P 3p": 1, "the rest": 5}, "shares_of_the_highest_filled_state_percent": {"O 2p": 54, "Ag 4d": 41, "the rest": 5}, "shares_of_the_lowest_empty_state_percent": {"Ag 4d": 57, "O 2p": 36, "P 3p": 1, "the rest": 6}}, "structure": {"cell": {"a": 5.083, "b": 9.978, "c": 8.27, "beta": 125.44}, "sites": [["Ag", "2a", 0, 0, 0], ["Ag", "4e", 0.2066, 0.1259, 0.6553], ["P", "4e", 0.3386, 0.6773, 0.3435], ["O", "4e", 0.0954, 0.5831, 0.1691], ["O", "4e", 0.2257, 0.6798, 0.8095], ["O", "4e", 0.3249, 0.1725, 0.1241], ["O", "4e", 0.3813, 0.6154, 0.5307]], "relaxed_in": "r²SCAN", "starting_structure": "a guess, made by putting other elements into another crystal's structure, and relaxing or resizing it with learned potentials"}, "ground_state": {"method": "r²SCAN", "program": "our DFT code", "energy_above_hull_meV_per_atom": 21, "magnetic_order": "antiferromagnetic"}, "notes_on_the_results": {"notes": ["The remaining notes are on the crystal's structure and ground state.", "Without a U, the gap in r²SCAN of a compound with moments on an open d shell can be several times too narrow."]}, "run_times": {"this_property": ["Our DFT code, r²SCAN single point with density of states (52 atoms, 48 k-points, 294-point k-mesh for the density of states, spin-polarised): 6.6 min on 16 vCPUs (AMD EPYC)."]}}